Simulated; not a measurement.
{"series": "Ordered monolayers: R = butyl; bare Ta(110); 4.35 molecules per nm²", "what_changes": "the head", "about": "These values are gathered from the members' own records, and the series may have further members that aren't given here. A pair of members is compared in the methods that have both. The methods disagree on it if two put it in opposite orders, each by more than any stated margin, and it's otherwise too close to tell if one is within that margin. Signs are counted likewise. A percentage is null where the mean size is within the margin. Agreement between methods doesn't show that they're right.", "quantities": [{"quantity": "the energy of the equation, per molecule, in eV", "methods_and_checks": ["Plane-wave PAW DFT in VASP 6.6.1, at 0 K with no vibrations. rev-vdW-DF2 relaxed the structures, and r²SCAN+rVV10, optB88-vdW and BEEF-vdW are single points on those. These calculations missed our marks against measured monolayers, as their changes of work function are off by 69 to 87%, mostly too negative, and their energies are unchecked. A second, harder search of 55 random layers found a packing over 0.1 eV lower for 3 of them, by up to 0.3 eV (16%). It moved their changes of work function, which depend strongly on the packing, by about 0.14 eV (12%) on average, and by up to 1.6 eV."], "members": [{"member": "R–COOH → RCOO* + ½ H₂", "note": "A carboxylate has bent over, and binds through its carbon too, with two single C–O bonds. Its dipole is unlike the upright form's.", "rev-vdW-DF2": -3.57, "r²SCAN+rVV10": -3.98, "optB88-vdW": -3.71, "BEEF-vdW": -2.99}, {"member": "R–C≡CH → RCC* + ½ H₂", "rev-vdW-DF2": -4.23, "r²SCAN+rVV10": -4.64, "optB88-vdW": -4.19, "BEEF-vdW": -3.8}, {"member": "R–NH₂ → RNH₂*", "rev-vdW-DF2": -1.27, "r²SCAN+rVV10": -1.35, "optB88-vdW": -1.39, "BEEF-vdW": -0.98}, {"member": "R–PO(OH)₂ → RPO₃* + H₂", "rev-vdW-DF2": -4.08, "r²SCAN+rVV10": -4.4, "optB88-vdW": -4.38, "BEEF-vdW": -3.78}, {"member": "R–PO(OH)₂ → RPO₃H* + ½ H₂", "rev-vdW-DF2": -3.31, "r²SCAN+rVV10": -3.54, "optB88-vdW": -3.59, "BEEF-vdW": -2.94}, {"member": "R–SH → RS* + ½ H₂", "rev-vdW-DF2": -3.03, "r²SCAN+rVV10": -3.32, "optB88-vdW": -3.06, "BEEF-vdW": -2.71}, {"member": "R–SO₃H → RSO₃* + ½ H₂", "rev-vdW-DF2": -2.73, "r²SCAN+rVV10": -2.98, "optB88-vdW": -2.99, "BEEF-vdW": -2.4}], "agreement": {"margin": 0.1, "all methods": {"on_each_member's_sign": {"agree": 7, "disagree": 0}, "on_each_pair's_order": {"agree": 18, "disagree": 1, "too_close_to_tell": 2}}, "r²SCAN+rVV10 against rev-vdW-DF2": {"on_each_member's_sign": {"agree": 7, "disagree": 0}, "on_each_pair's_order": {"agree": 21, "disagree": 0}, "mean_difference": -0.284, "mean_absolute_difference_as_percent_of_the_mean_size": 9.0, "mean_absolute_difference_in_changes_between_members_as_percent_of_their_mean_size": 11.7}, "optB88-vdW against rev-vdW-DF2": {"on_each_member's_sign": {"agree": 7, "disagree": 0}, "on_each_pair's_order": {"agree": 19, "disagree": 1, "too_close_to_tell": 1}, "mean_difference": -0.156, "mean_absolute_difference_as_percent_of_the_mean_size": 5.3, "mean_absolute_difference_in_changes_between_members_as_percent_of_their_mean_size": 13.7}, "BEEF-vdW against rev-vdW-DF2": {"on_each_member's_sign": {"agree": 7, "disagree": 0}, "on_each_pair's_order": {"agree": 19, "disagree": 0, "too_close_to_tell": 2}, "mean_difference": 0.374, "mean_absolute_difference_as_percent_of_the_mean_size": 11.8, "mean_absolute_difference_in_changes_between_members_as_percent_of_their_mean_size": 9.7}}}, {"quantity": "the change of work function, in eV", "methods_and_checks": ["Plane-wave PAW DFT in VASP 6.6.1, at 0 K with no vibrations. rev-vdW-DF2 relaxed the structures, and r²SCAN+rVV10, optB88-vdW and BEEF-vdW are single points on those. These calculations missed our marks against measured monolayers, as their changes of work function are off by 69 to 87%, mostly too negative, and their energies are unchecked. A second, harder search of 55 random layers found a packing over 0.1 eV lower for 3 of them, by up to 0.3 eV (16%). It moved their changes of work function, which depend strongly on the packing, by about 0.14 eV (12%) on average, and by up to 1.6 eV."], "members": [{"member": "R–COOH → RCOO* + ½ H₂", "note": "A carboxylate has bent over, and binds through its carbon too, with two single C–O bonds. Its dipole is unlike the upright form's.", "rev-vdW-DF2": -1.62, "r²SCAN+rVV10": -1.8, "optB88-vdW": -1.54, "BEEF-vdW": -1.53}, {"member": "R–C≡CH → RCC* + ½ H₂", "rev-vdW-DF2": -0.99, "r²SCAN+rVV10": -1.1, "optB88-vdW": -0.93, "BEEF-vdW": -0.9}, {"member": "R–NH₂ → RNH₂*", "rev-vdW-DF2": -2.76, "r²SCAN+rVV10": -2.95, "optB88-vdW": -2.77, "BEEF-vdW": -2.75}, {"member": "R–PO(OH)₂ → RPO₃* + H₂", "rev-vdW-DF2": -2.16, "r²SCAN+rVV10": -2.36, "optB88-vdW": -2.09, "BEEF-vdW": -2.04}, {"member": "R–PO(OH)₂ → RPO₃H* + ½ H₂", "rev-vdW-DF2": -2.5, "r²SCAN+rVV10": -2.7, "optB88-vdW": -2.45, "BEEF-vdW": -2.43}, {"member": "R–SH → RS* + ½ H₂", "rev-vdW-DF2": -2.43, "r²SCAN+rVV10": -2.6, "optB88-vdW": -2.39, "BEEF-vdW": -2.34}, {"member": "R–SO₃H → RSO₃* + ½ H₂", "rev-vdW-DF2": -3.45, "r²SCAN+rVV10": -3.72, "optB88-vdW": -3.42, "BEEF-vdW": -3.16}], "agreement": {"margin": 0.3, "all methods": {"on_each_member's_sign": {"agree": 7, "disagree": 0}, "on_each_pair's_order": {"agree": 18, "disagree": 0, "too_close_to_tell": 3}}, "r²SCAN+rVV10 against rev-vdW-DF2": {"on_each_member's_sign": {"agree": 7, "disagree": 0}, "on_each_pair's_order": {"agree": 18, "disagree": 0, "too_close_to_tell": 3}, "mean_difference": -0.189, "mean_absolute_difference_as_percent_of_the_mean_size": 8.3, "mean_absolute_difference_in_changes_between_members_as_percent_of_their_mean_size": 5.6}, "optB88-vdW against rev-vdW-DF2": {"on_each_member's_sign": {"agree": 7, "disagree": 0}, "on_each_pair's_order": {"agree": 18, "disagree": 0, "too_close_to_tell": 3}, "mean_difference": 0.0457, "mean_absolute_difference_as_percent_of_the_mean_size": 2.1, "mean_absolute_difference_in_changes_between_members_as_percent_of_their_mean_size": 3.7}, "BEEF-vdW against rev-vdW-DF2": {"on_each_member's_sign": {"agree": 7, "disagree": 0}, "on_each_pair's_order": {"agree": 18, "disagree": 0, "too_close_to_tell": 3}, "mean_difference": 0.109, "mean_absolute_difference_as_percent_of_the_mean_size": 4.8, "mean_absolute_difference_in_changes_between_members_as_percent_of_their_mean_size": 9.4}}}]}